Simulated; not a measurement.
{"formula": "Cu3SbSe4", "space_group": "P-43m", "property": "orbital make-up of the electronic states", "method": {"name": "r²SCAN, with Löwdin's projections of the states", "program": "our DFT code", "known_error": "In our tests on 61 crystals, our DFT code and VASP agreed within 0.05 eV on a centre and 1 point on a share nine times in ten, but another choice of orbitals often changes a share by 10 to 60% of itself, and typically moves a centre by 0.1 eV, or by 0.3 for an early metal's d and 0.7 for a metal's p."}, "notes": ["Our DFT code projects the states on free atoms' orbitals, made orthogonal by Löwdin's method, and our own script averages over energy, so counts and shares are approximate.", "A shell's centre is the mean energy of the middle 80% of its filled states, over all its element's atoms, and its marks are the means around their 10% and 90% points. Its count includes its share of the bonds, so a formally empty shell has one too.", "Energies are from the Fermi level, and states are counted down to −12 eV, or −17 for Sb 5s, Sb 5p and Se 4p. A shell may have gaps between its marks, so its centre is a mean and needn't be a level. Weight in a distant band can pull a mark far out, and the centre too.", "Densities of states are of both spins, and are converged to about 5%, except beside narrow peaks and in dips. Those at the Fermi level are averaged over about 0.1 eV, so beside a steep edge they take in its tail.", "The rest of the states lies in shells that aren't named, such as most elements' outer s, or in no orbital, as between the atoms. Most metals' empty p shells aren't projected on, so their neighbours' counts and shares take in part of that weight.", "These states are calculated without spin–orbit coupling, which would split Sb 5p and Se 4p.", "The remaining notes are on the crystal's structure and ground state.", "r²SCAN puts Cu's and Ag's filled d levels too high, so such a compound's gap is typically 0.6 to 1.1 eV too narrow, and can close."], "values": {"filled_shells": {"Cu 3d": {"electrons_per_atom": 9.7, "centre_eV": -2.26, "lower_mark_eV": -3.9, "upper_mark_eV": -1.1}, "Sb 5s": {"electrons_per_atom": 1.7, "centre_eV": -10.16, "lower_mark_eV": -14.7, "upper_mark_eV": -4.5}, "Sb 5p": {"electrons_per_atom": 2.6, "centre_eV": null, "lower_mark_eV": null, "upper_mark_eV": -1.6}, "Se 4p": {"electrons_per_atom": 4.7, "centre_eV": -3.76, "lower_mark_eV": -5.8, "upper_mark_eV": -0.8}}, "states_at_the_fermi_level_per_eV_per_atom": 0.26, "mean_states_per_eV_per_atom_in_ranges_from_the_fermi_level": {"−1.5 to 0 eV": 0.78, "−0.3 to 0 eV": 0.4, "0 to 0.3 eV": 0.24, "0 to 1.5 eV": 0.17}, "shares_at_the_fermi_level_percent": {"Se 4p": 54, "Cu 3d": 34, "Sb 5s": 5, "Sb 5p": 3, "the rest": 4}, "states_at_the_fermi_level_per_eV_per_atom_of_its_element": {"Cu 3d": 0.24, "Sb 5s": 0.099, "Sb 5p": 0.062, "Se 4p": 0.28}}, "structure": {"cell": {"a": 5.658}, "sites": [["Cu", "3c", 0, 0.5, 0.5], ["Sb", "1a", 0, 0, 0], ["Se", "4e", 0.2671, 0.2671, 0.2671]], "relaxed_in": "r²SCAN", "starting_structure": "a guess, made by putting other elements into a known structure and scaling its cell"}, "ground_state": {"method": "r²SCAN", "program": "our DFT code", "energy_above_hull_meV_per_atom": 0, "magnetic_order": "none"}, "notes_on_the_results": {"notes": ["Part of Sb 5p lies far down, among the s bands, which pull its lower mark down to −12.4 eV, and can pull its centre too, which comes out at −5.14 eV, so neither is given as a value.", "Within 1.5 eV of the Fermi level the density of states, per eV and atom and averaged over about 0.1 eV, is highest (1.42) at the lower end of that range. Unaveraged, it is under 0.002, as in a gap or a very light band, from about +0.94 to +1.34 eV."]}, "run_times": {"this_property": ["Our DFT code, r²SCAN single point with density of states (8 atoms, 7×7×7 k-mesh, 12×12×12 k-mesh for the density of states): 54 s on 4 vCPUs (AMD EPYC)."]}}